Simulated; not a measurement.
{"formula": "FrRb2PdF5", "space_group": "P4/mbm", "property": "effective masses", "method": {"name": "r²SCAN without spin–orbit coupling or phonons, as the bare bands' conductivity masses, averaged over each edge's carriers at 300 K", "program": "The DFT code and BoltzTraP2 26.3.1"}, "notes": ["A carrier's mass is the harmonic mean over directions.", "The distance to the next band is the least at one k-point, among the states within 0.1 eV of the edge.", "A density-of-states mass gives the effective density of states at 300 K, and can lie under the conductivity mass where a band isn't parabolic.", "Spin–orbit coupling on its heavy atoms can change the masses markedly.", "Values are capped at 50 mₑ. A heavier mass is only rough, and the interpolation's noise can make it far too light.", "Coordinates of k are in the reciprocal axes of the conventional cell.", "The remaining notes are on the crystal's structure and ground state.", "Nearly all the compounds of Fr from which the hull is built are copies of like elements' compounds, so a missing competing phase is likelier than usual.", "In our tests on compounds of Rh, Ir, Pd, Pt or Au with oxygen or a halogen, the gap in r²SCAN was typically 30 to 50% narrower than HSE06's, which may itself be too wide.", "With spin–orbit coupling a gap in r²SCAN is usually too narrow, so it needn't be nearer the real one than the gap without."], "caution": "Some of these results are doubtful; see the notes after them.", "values": {"electron_mass_mₑ": 48, "electron_masses_by_direction_mₑ": {"in the ab plane": "over 50", "along c": 18}, "electron_density_of_states_mass_mₑ": 31, "effective_density_of_conduction_states_at_300_K_per_cm3": 4.3e+21, "conduction_bottom_at": "R", "distance_to_the_next_conduction_band_eV": 0.0, "hole_mass_mₑ": "over 50", "hole_masses_by_direction_mₑ": {"in the ab plane": "over 50", "along c": "over 50"}, "hole_density_of_states_mass_mₑ": 45, "effective_density_of_valence_states_at_300_K_per_cm3": 7.5e+21, "valence_top_at": "A", "distance_to_the_next_valence_band_eV": 0.0}, "structure": {"cell": {"a": 7.619, "c": 6.402}, "sites": [["Fr", "2a", 0, 0, 0], ["Rb", "4h", 0.176, 0.676, 0.5], ["Pd", "2d", 0, 0.5, 0], ["F", "2b", 0, 0, 0.5], ["F", "8k", 0.3717, 0.8717, 0.2181]], "relaxed_in": "r²SCAN", "starting_structure": "a guess, made by putting other elements into another crystal's structure, with its cell estimated from like compounds, by learned potentials and a fit to DFT's volumes"}, "ground_state": {"method": "r²SCAN", "program": "dft", "energy_above_hull_meV_per_atom": 0, "magnetic_order": "none"}, "notes_on_the_results": {"notes": ["The conduction band comes within 0.02 eV of its bottom at a point near k = (0.3, 0.3, 0.5) too.", "Electrons, whose edge lies at R: 370 mₑ in the ab plane and 17.5 along c, with a harmonic mean of 48.0. Their band comes within 0.02 eV of that edge at a point near k = (0.3, 0.3, 0.5), where the gap counts as direct. Their density-of-states mass, with all bands and valleys, is 30.8 mₑ. Two bands meet at the edge, to within 5 meV.", "The valence band comes within 0.02 eV of its top at a point near k = (0.3, 0.3, 0.5) too.", "Holes, whose edge lies at A: 110 mₑ in the ab plane and 85 along c, with a harmonic mean of 100. Their band comes within 0.02 eV of that edge at a point near k = (0.3, 0.3, 0.5), where the gap counts as direct. Their density-of-states mass, with all bands and valleys, is 44.9 mₑ. Two bands meet at the edge, to within 5 meV.", "HSE06 puts a band edge in another valley, so the masses may differ from these."], "on_the_method": {"known_error": "We have no test on bands as narrow as its electrons' and holes', whose masses depend strongly on the functional, and whose real carriers often hop as small polarons."}}, "run_times": {"this_property": ["r²SCAN single point with band energies, 2 runs (18 atoms, 36 k-points): 27 s (bands at 1 k-point) and 41 s (bands at 26 k-points) on 4 vCPUs (Intel Xeon).", "r²SCAN single point with band energies, 3 runs (18 atoms, 36 k-points): from 21 s (bands at 87 k-points) to 93 s (bands at 320 k-points) on 16 vCPUs (Intel Xeon), summing to 2.7 min.", "BoltzTraP2, band interpolation and Boltzmann transport (18 atoms, 12 bands, 81 irreducible k-points): 4 s on 4 vCPUs (AMD EPYC).", "Together these used 48 vCPU-minutes."]}}